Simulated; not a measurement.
{"reaction": "CH3CH2SH + Si(NH2)4 → NH3 + Si(NH2)3(SCH2CH3)", "site": "Si(NH2)4 stands for an amino group. The surface is silicon nitride.", "what": "Exchange. It breaks H–S and Si–N, and makes H–N and Si–S.", "about": "In area-selective deposition, unwanted growth often starts at a few sites or flaws of the surface that should stay bare. This is one first reaction at such a site, of a precursor, a fragment of one, an inhibitor, a co-reactant or a by-product. The second reactant is a small molecule that stands for one site of a surface, and its other groups only cap the bonds that would go on into the solid. It's free in the gas, so it lacks the solid's stiffness, crowding and neighbouring sites, and a cap that bends round and binds can set a value or a trend. Each molecule is taken as a monomer, though some dimerise, as many of Al's do. The entropies and rates are those of two free molecules, so they don't give a chance of sticking to a surface. The reaction was listed by rule, so the same pair may react faster in another way, and its molecules may never have been made. A complex may be held by a cap, and needn't be the lowest. Formulas show which atoms were joined at the start, and no multiple bonds.", "method": {"program": "PySCF 2.15.1, in Gaussian basis sets with density fitting. Elements beyond Kr have scalar-relativistic core potentials, and lighter ones no relativity.", "search": "The learned potential OrbMol-v2 searched each molecule's shapes, conformers and spins. It sought the path from random guesses with the bonds half made, and by drawing the free molecules together, and followed each saddle down on both sides. Isomers of one complex are taken to interconvert freely.", "structures": "The lowest few forms of each molecule and the lowest path's saddles were relaxed in ωB97X-D3(BJ), in def2-TZVP with def2-SVP on C and H. So were that path's intermediates, and the reactants' complex and the deepest one where the potential binds them by over 34 kJ/mol, in one whole spin. That functional also gave the harmonic vibrations (by finite differences), the dipoles, the Mayer bond orders and the Hirshfeld charges, whose free atoms are spherical, spin-restricted Hartree–Fock ones.", "energies": "Single points on those structures in def2-TZVPD, with no counterpoise correction. ωB97M-V is the main method, and each molecule has the spin that is lowest in it. Open shells are unrestricted, and so is a singlet saddle, pair's complex or molecule with a partly filled d shell, where ωB97X-D3(BJ) finds that lower. Those states were tested for stability only in that functional, from which the others start. The d⁰ molecules of Cr, Ru and Os were tested too, unless a doubt says otherwise, but are taken as open shells only where all four functionals prefer that by 8 kJ/mol or more, since exact exchange favours it. Other singlet molecules are restricted and untested. r²SCAN has no exact exchange, and usually puts barriers too low. Spin–orbit coupling is left out, but for the levels of free O, OH and halogen atoms, which are from separate first-order PBE0 runs in our DFT code.", "CCSD(T)": "On restricted Hartree–Fock orbitals with a frozen core, in def2-TZVPP, plus MP2's change on going to def2-QZVPP. It isn't extrapolated to a complete basis. Transition metals' outer s and p shells, and the d shells of Ga to Br and In to I, are correlated in these valence bases with no counterpoise correction, which overbinds their saddles and complexes (by up to 26 kJ/mol, or 39%, in a few tests in MP2).", "thermal_terms": "Ideal gases at 1 bar, of rigid rotors with unscaled harmonic vibrations, each in one conformer. The entropy of modes under about 100 cm⁻¹ is damped by Grimme's formula. All the methods share these terms.", "rates": "Transition-state theory from the free reactants over each saddle, with Eckart's tunnelling. That is in series with their meeting, as hard spheres 5 Å across, and with the products' parting, by detailed balance with such a meeting (or for a single product, with its falling apart at kT/h). They're forward rates, in the limit of high pressure, with any complex in a steady state. An error of 10 kJ/mol changes one eightfold at 300 °C. The shared entropies' error can be tenfold too, and isn't in the spread."}, "known_errors": ["Against measurements on small molecules, ωB97M-V missed three of our five marks. Its reaction enthalpies are off by 7 kJ/mol on average (8%) in 27 cases with no transition metal, which passed, and by 20 (24%) in 14 with one, which missed. Its 16 rates of abstraction are off threefold on average, which passed. Its 12 other rates are off twentyfold, and their changes between like cases by 106%, which missed. The worst are its only two of transition metals: Ti(NMe2)4 with NH3 is ten million times too slow, for no known reason, and Fe(CO)4 with H2, which changes spin, 20,000 times too fast. Its 20 activation energies are off by 7 kJ/mol (42%), which missed. In that order CCSD(T), which lacks that Ti case, is off by 6%, 16%, elevenfold, eightfold and 21%. Four more cases have no calculated rate. Nearly all the rates are of silanes and germanes, and none is of Mo, W, Ru, Rh or Ir, nor of an exchange between centres, a silylation, an addition to an oxo or a transfer of O.", "In 47 random cases with a rate, most of them small, a separate search from other random starts gave one over ten times higher in 1 (2%), by 300,000 times, and over ten times lower in 2.", "DFT refines only the potential's lowest saddle for a stage, unless that fails. ", "No site's model was checked against a measurement on a surface. So a small difference between two sites may be chance."], "molecules": {"CH3CH2SH": {"spin": "singlet", "reacting_bonds": ["H–S 1.34 Å, order 0.97"], "dipole_D": 1.69, "symmetry_number": 1}, "Si(NH2)4": {"spin": "singlet", "reacting_bonds": ["Si–N 1.72 Å, order 1.18"], "charges_e": ["Si +0.46"], "dipole_D": 0.01, "symmetry_number": 4}, "NH3": {"spin": "singlet", "reacting_bonds": ["H–N 1.01 Å, order 1.00"], "dipole_D": 1.7, "symmetry_number": 3}, "Si(NH2)3(SCH2CH3)": {"spin": "singlet", "reacting_bonds": ["Si–S 2.13 Å, order 1.13"], "charges_e": ["Si +0.41"], "dipole_D": 1.91, "symmetry_number": 1}}, "reaction_enthalpy_at_298_K_kJ_mol": {"ωB97M-V": 9.4, "PW6B95-D3(BJ)": 4.5, "PBE0-D3(BJ)": 1.7, "r²SCAN-D4": 5.7, "CCSD(T)": 8.8, "range": "7.7 kJ/mol, of values near zero", "signs": "too near zero to tell"}, "of_which_zero_point_kJ_mol": 2.5, "reaction_entropy_at_298_K_J_mol_K": -10.1, "ωB97M-V_reaction_free_energy_at_1_bar_kJ_mol": {"100 °C": 13.7, "200 °C": 15.6, "300 °C": 17.7, "400 °C": 19.9}, "paths": [{"whole_spin": "singlet", "tries": 224, "path": "The lowest found. A lower one may exist.", "stages": [{"saddle_between": "the reactants' complex and the products' complex, by descents on the potential, whose saddle is like this one", "imaginary_mode_cm-1": "139i", "enthalpy_over_the_free_reactants_at_298_K_kJ_mol": {"ωB97M-V": 79.3, "PW6B95-D3(BJ)": 76.4, "PBE0-D3(BJ)": 66.1, "r²SCAN-D4": 70.7, "CCSD(T)": 82.5, "range": "16.4 kJ/mol, 22% of their mean size", "signs": "agree"}, "of_which_zero_point_kJ_mol": 10.7, "entropy_at_298_K_J_mol_K": -168.4, "parting": ["H–S 2.01 Å, order 0.32", "Si–N 1.88 Å, order 0.77"], "forming": ["H–N 1.08 Å, order 0.77", "Si–S 2.95 Å, order 0.36"], "charge_on_the_first_reactants_atoms_e": -0.31, "structure_Å": "C 0.00 0.00 0.00; H 0.17 0.05 -1.09; H 0.93 0.32 0.51; H -0.17 -1.05 0.27; C -1.19 0.86 0.42; H -1.02 1.91 0.12; H -2.09 0.53 -0.12; S -1.53 0.76 2.20; H -2.23 2.57 2.71; N 0.45 4.27 4.54; H 0.29 4.39 5.53; H 0.82 5.10 4.11; Si -0.16 2.93 3.64; N -0.30 1.73 4.84; H -0.50 0.79 4.55; H 0.32 1.78 5.64; N -1.91 3.46 3.22; H -2.47 3.65 4.05; H -1.92 4.27 2.61; N 0.72 3.05 2.19; H 0.65 2.30 1.53; H 1.65 3.44 2.23"}]}], "rates": {"°C": [100, 200, 300, 400], "log10_rate_constant_cm3_per_molecule_and_s": {"ωB97M-V": [-26.4, -24.0, -22.4, -21.3], "PW6B95-D3(BJ)": [-26.0, -23.7, -22.2, -21.1], "PBE0-D3(BJ)": [-24.6, -22.5, -21.2, -20.3], "r²SCAN-D4": [-25.2, -23.0, -21.6, -20.6], "CCSD(T)": [-26.9, -24.4, -22.7, -21.5], "range": [2.3, 1.9, 1.5, 1.2]}, "ωB97M-V_log10_chance_per_collision": [-17.0, -14.6, -13.1, -12.0], "ωB97M-V_limited_at_300_°C_by": "a saddle", "ωB97M-V_tunnelling_factor_at_the_highest_saddle": [1.0, 1.0, 1.0, 1.0]}, "doubts": ["Some of these results are doubtful; see the notes after them."], "notes_on_the_results": {"doubts": ["On the potential the singlet saddle's descent towards the products stops in a strained form, about 55 kJ/mol over them. The way between the two wasn't sought, so the barrier may be higher."]}, "run_times": ["search over shapes, conformers and spins, with the learned potential OrbMol-v2, 4 runs (4 to 18 atoms): 12 to 56 s each on 4 vCPUs (AMD EPYC, Intel Xeon).", "ωB97X-D3(BJ) relaxations and vibrations, and single points in four functionals, in PySCF, 2 runs (4 to 9 atoms): 16 to 141 s each on 4 vCPUs (AMD EPYC).", "ωB97X-D3(BJ) relaxations and vibrations, and single points in four functionals, in PySCF, 2 runs (13 to 18 atoms): 249 to 874 s each on 8 vCPUs (AMD EPYC).", "search for a reaction's path, with the learned potential OrbMol-v2, 2 runs (22 atoms): 746 to 883 s each on 16 vCPUs (AMD EPYC).", "ωB97X-D3(BJ) saddle search and vibrations, and single points in four functionals, in PySCF (22 atoms): 1,928 s on 8 vCPUs (AMD EPYC).", "CCSD(T) in a triple-zeta basis, and MP2 in that and a quadruple-zeta one, in PySCF (22 atoms): 4,412 s on 32 vCPUs (AMD EPYC).", "CCSD(T) in a triple-zeta basis, and MP2 in that and a quadruple-zeta one, in PySCF, 2 runs (4 to 9 atoms): 8 to 85 s each on 4 vCPUs (AMD EPYC).", "CCSD(T) in a triple-zeta basis, and MP2 in that and a quadruple-zeta one, in PySCF (13 atoms): 657 s on 8 vCPUs (AMD EPYC).", "CCSD(T) in a triple-zeta basis, and MP2 in that and a quadruple-zeta one, in PySCF (18 atoms): 1,907 s on 16 vCPUs (AMD EPYC)."]}